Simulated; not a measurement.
{"title": "Diffusion of Rh through ε-TaN, as an interstitial", "series": ["Guests in ε-TaN, between the sites", "Rh in conducting nitrides, between the sites"], "method": "Plane-wave PAW DFT in our DFT code, in a neutral periodic cell of the ideal crystal, of fixed size, at 0 K, with no zero-point energy or spin–orbit coupling. The learned potential PET-OMat-S 1.0 proposed starting structures, and gives none of the values. r²SCAN relaxed them with quicker settings: a 2×2×2 k-mesh, a smearing of 0.2 eV, coarser grids, larger cores for a host's late metals, and plane waves that fade out around 390 eV. r²SCAN's energies are single points at those structures, on a 5×4×4 mesh (interpolated from a coarser one) with that cutoff at 510 eV and a search for lower electronic and magnetic states, and are extrapolated from a smearing of 0.1 eV to none. PBEsol, RPBE and optB86b-vdW gave single points on the coarse mesh, with spin only where r²SCAN has moments and with those structures stretched to each one's own lattice, and take r²SCAN's correction for the mesh. Tantalum has 13 valence electrons.", "search": "The potential found 18 forms and tried 99 paths between them. r²SCAN then made 33 relaxations, screened the saddles that could matter by single points, and made 28 climbing-image elastic bands, from bent starts. No saddle's vibrations were calculated. The search lets the guest push out a host atom that stays near, but adds no other defect to the ideal crystal. This is diffusion through the perfect lattice, while in a real film grain boundaries are often much faster.", "definitions": "The migration barrier is the highest saddle of the lowest path found on which the guest can travel without end, over the defect's lowest form. The highest saddle over the guest's own element is the solution energy plus the barrier. The guest comes from face-centred cubic Rh. A relaxation volume is by how much the defect would swell the crystal at a fixed shape (which the bulk modulus also assumes), and directions are on the conventional cell's three axes.", "known_errors": "Interstitials' barriers in compounds haven't been checked against measurements. In tests, a final mesh 1.6 times as dense moved 9 barriers by 0.01 eV on average (0.4% of their size, and 0.03 eV at most), and 21 vacancies' formation energies by 0.03 eV on average (1.4% of their size, and 0.13 eV at most). Cells of twice the size moved 14 barriers by 0.09 eV on average (3.0% of their size, and 0.39 eV at most), and 12 vacancies' formation energies by 0.07 eV on average (2.3% of their size, and 0.29 eV at most). VASP in our DFT code's place moved 7 barriers by 0.01 eV on average (0.3% of their size, and 0.02 eV at most), and 4 vacancies' formation energies by 0.01 eV on average (0.3% of their size, and 0.02 eV at most). The search can miss a lower path or form. Of 53 routes that a test searched again, twice as hard and with other potentials, 4 ended with a saddle or a resting form over 0.1 eV lower, and 2 with one that much higher, by up to 23% of the barrier. ", "host": {"name": "ε-TaN", "structure": "the hexagonal ε phase", "space_group": "P-62m (189)", "r²SCAN lattice constants, Å": [5.201, 5.201, 2.909], "r²SCAN bulk modulus, GPa": 324, "supercell": "270 sites, at least 14.55 Å from their images", "formation energy, eV per atom": {"r²SCAN": -1.35, "PBEsol": -1.34, "RPBE": -0.98, "optB86b-vdW": -1.34}, "r²SCAN mean Bader charges, e": {"Ta": 1.72, "N": -1.72}, "r²SCAN chemical potentials, in eV from the pure elements'": {"Ta-rich": {"Ta": 0.0, "N": -2.7}, "N-rich": {"Ta": -2.7, "N": 0.0}}}, "values": {"migration barrier, eV": {"r²SCAN": 2.71, "PBEsol": 2.44, "RPBE": 2.57, "optB86b-vdW": 2.52}, "solution energy, eV": {"r²SCAN": 7.17, "PBEsol": 7.1, "RPBE": 6.72, "optB86b-vdW": 6.94}, "highest saddle over the guest's own element, eV": {"r²SCAN": 9.88, "PBEsol": 9.54, "RPBE": 9.29, "optB86b-vdW": 9.46}, "directions": "That barrier is for travel along [0 0 1] or any equivalent.", "migration barrier in all three dimensions (an upper bound), eV": {"r²SCAN": 3.39, "PBEsol": 3.3, "RPBE": 3.1, "optB86b-vdW": 3.24}, "with the guest never resting on a host atom's site": {"lowest such form over the lowest of all, eV": {"r²SCAN": 0.82, "PBEsol": 0.92, "RPBE": 0.79, "optB86b-vdW": 0.84}, "migration barrier from that form, eV": {"r²SCAN": 1.89, "PBEsol": 1.52, "RPBE": 1.77, "optB86b-vdW": 1.67}}, "agreement": "r²SCAN, PBEsol, RPBE and optB86b-vdW put the migration barrier from 2.44 to 2.71 eV, a spread of 10% of r²SCAN's value."}, "rates": {"about": "Each is log₁₀ of a rate in s⁻¹, as ν exp(−E/kT) with that functional's energy. ν is 3.6 THz, the frequency in a sine-shaped well of the limiting hop's r²SCAN height, length and mass. That leaves out the entropy and the number of equivalent hops, which can add two or more decades, and an error of 0.1 eV is 0.75 decades at 400 °C.", "one interstitial's passages over the highest saddle": {"100 °C": {"r²SCAN": -24.1, "PBEsol": -20.4, "RPBE": -22.1, "optB86b-vdW": -21.4}, "400 °C": {"r²SCAN": -7.8, "PBEsol": -5.7, "RPBE": -6.7, "optB86b-vdW": -6.3}, "800 °C": {"r²SCAN": -0.2, "PBEsol": 1.1, "RPBE": 0.5, "optB86b-vdW": 0.7}}}, "the lowest form, in r²SCAN": {"form": "The guest is on a site of N, 0.42 Å from its centre. An atom of N (2.1 Å from the guest) lies off the sites, 2.05 Å from an atom of Ta.", "guest's nearest atoms' distances, Å": {"N": [2.12, 2.7], "Ta": [2.3, 2.38, 2.44, 2.48, 2.51]}, "guest's Bader charge, e": -0.98, "guest's Bader volume, Å³": 16.0, "guest's moment, μB": 0.0, "relaxation volume, Å³": 19.8, "atoms around the guest (x y z from it, Å)": "N -0.47 -1.47 -1.45; Ta 1.01 -2.06 -0.17; Ta 0.82 1.74 1.41; Ta -2.00 0.04 1.40; Ta 0.80 1.68 -1.64; Ta -1.92 0.04 -1.61; N 2.36 1.32 -0.14; N -0.30 0.34 2.84; N -2.53 -1.49 -0.08; N 0.22 3.12 -0.13; N -0.25 0.38 -3.10; N -2.92 1.25 -0.12; Ta 0.72 -1.46 2.74; N 2.95 -1.53 -0.13; Ta 0.77 -1.46 -3.08"}, "the highest saddle, in r²SCAN": {"on a hop in which": "the guest moves 2.29 Å", "guest's nearest atoms' distances, Å": {"N": [1.94, 2.11, 2.17], "Ta": [2.16, 2.52]}, "guest's Bader charge, e": -0.46, "guest's Bader volume, Å³": 14.9, "guest's moment, μB": 0.03, "relaxation volume, Å³": 19.7, "atoms around the guest (x y z from it, Å)": "N -1.64 1.02 -0.25; N 1.78 -1.11 -0.28; Ta -0.22 -2.03 -0.70; N 1.19 1.79 -0.27; Ta -0.49 2.14 1.22; Ta 2.27 0.47 1.19; Ta -0.46 2.04 -1.73; Ta 2.21 0.44 -1.74; Ta -0.47 -1.07 2.59; N -1.48 0.72 2.63; N 1.60 -1.08 2.60; Ta -3.07 0.44 1.19; N 1.15 1.70 2.63; Ta -0.44 -1.13 -3.24"}, "path": {"about": "Energies here are r²SCAN's with the quicker settings, over form A, which is the lowest with the final ones. These hops can be repeated without end, and each round advances the guest by 2.91 Å along [0 0 1] on average.", "forms": {"A": {"energy, eV": 0.0, "form": "The guest is on a site of N, 0.42 Å from its centre. An atom of N (2.1 Å from the guest) lies off the sites, 2.05 Å from an atom of Ta."}, "B": {"energy, eV": 1.16, "form": "The guest lies off the sites, 1.66 Å from the nearest."}, "C": {"energy, eV": 1.22, "form": "The guest lies off the sites, 1.47 Å from the nearest. Empty or shared site: Ta (1.5 Å from the guest). An atom of Ta (2.1 Å from the guest) lies off the sites, 2.0 Å from an atom of N."}}, "hops": [{"from": "A", "to": "B", "in which": "an atom of N moves 2.14 Å and the guest moves 1.57 Å", "top, eV": 2.28}, {"from": "B", "to": "C", "in which": "an atom of N moves 0.46 Å and an atom of Ta moves 0.45 Å", "top, eV": 1.29}, {"from": "C", "to": "C", "in which": "the guest moves 2.29 Å", "top, eV": 2.69}, {"from": "C", "to": "B", "in which": "an atom of N moves 0.46 Å and an atom of Ta moves 0.45 Å", "top, eV": 1.29}, {"from": "B", "to": "A", "in which": "an atom of N moves 2.14 Å and the guest moves 1.57 Å", "top, eV": 2.28}]}, "run_times": ["r²SCAN relaxation of the perfect supercell, in our DFT code (270 atoms): 568 s on 16 vCPUs (AMD EPYC).", "r²SCAN single points at the full cutoff, on the fine mesh with a search for lower electronic states, and on the coarse mesh, in our DFT code (270 atoms): 63 s on one H200.", "single points in PBEsol, RPBE, optB86b-vdW, in our DFT code (270 atoms): 1,193 s on 8 vCPUs (AMD EPYC).", "relaxations of a reference crystal or molecule in each functional, in our DFT code, 8 runs (1 to 6 atoms): 5 to 84 s each on 8 vCPUs (AMD EPYC, Intel Xeon).", "a search for forms and paths with the learned potential PET-OMat-S 1.0, which only proposes structures (271 atoms): 4,418 s on 8 vCPUs (AMD EPYC).", "a stretch of the search for the lowest path, which is many r²SCAN relaxations and elastic bands, in our DFT code, 2 runs (271 atoms): 488 to 2,844 s each on one H100.", "r²SCAN single points at the full cutoff, on the fine mesh with a search for lower electronic states, and on the coarse mesh, in our DFT code, 4 runs (271 atoms): 72 to 128 s each on one H100.", "single points in PBEsol, RPBE, optB86b-vdW, in our DFT code (271 atoms): 100 s on one H100."]}